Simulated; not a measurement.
{"material": "Pbcn W₂C(101) on Pmn2₁ Cu₃AsS₄(010)", "family": "metals on semiconductors and insulators", "design": {"substrate": "Cu3AsS4", "film": "W2C", "fit": 1}, "method": "One abrupt interface between two stoichiometric slabs in vacuum, at 0 K, with the film strained to the substrate. Indices are on the axes of each space group's standard setting. Each crystal was relaxed beforehand in r²SCAN+rVV10 in VASP. The learned potential PET-MAD ranked its faces and endings, and with D3 chose the arrangement, and but for magnetic metals and some other magnets set the film's thinning and inner displacements and each slab's far face, which DFT holds as they are. r²SCAN+rVV10 in our DFT code (PAW, 480 eV, dipole correction) relaxed up to 6 Å on each side of the interface, and the same atoms of each slab alone, for up to three pairs of endings. The values are those of the pair with the highest work of separation less the cost of its two cuts, which is the potential's less what the bare slabs gain in DFT. Band edges are those of the unstrained bulk crystals in HSE06, plus any spin–orbit shift from r²SCAN in VASP, lined up by the atoms' potentials in each slab's middle, and followed to the interface along any field there.", "check_against_measurements": {"summary": "The barriers were compared with published measurements on 249 pairs, whatever face was measured and with a pair's two barriers related by its measured gap, and were 0.45 eV off for electrons and 0.53 for holes (root mean square), with the largest misses on wide gaps. Their differences between two substrates under one metal beat predicting none, though for electrons only narrowly without the gaps of over 5 eV, but those between two metals on one substrate didn't: they were 0.44 eV off against 0.38, though 70% of those measured at 0.2 eV or more had the right sign. The works were compared with those of 62 pairs, mostly from liquid drops on ceramics or glass and then raised by 28% (the median by which the solid metals' calculated surface energies exceed their liquids' measured surface tensions), and were 0.76 J/m² too high on average, most of all on nitrides, SiC and diamond, and their differences were worse than predicting none (1.04 against 0.54 J/m²). The dipole is unchecked. Where two metals' barriers were calculated to differ by 0.65 eV or more, the measured difference was typically a third of that, so a ranking of metals is the calculation's, and may not hold in real contacts. The 25 electron barriers that were calculated at 0.6 eV or less, with 1.5 eV or more for holes, were 0.5 eV too low on average. About a fifth of the library was added after this comparison: most of its magnets, ordered alloys and semimetals, every crystal of over 24 atoms, and those with Pr, Nd or a noble gas. Eleven electron barriers with those metals, seven of them Cr's, were then 0.77 eV off, or 0.43 without Cr on BN, which was 2.2 eV too low. Three more were stopped unfinished.", "properties": {"electron barrier": {"bar": "missed, with an error in a change of substrate of 0.63 eV, against a bar of 0.40 and 1.31 for predicting no change", "least_change_taken_as_resolved": "0.65 eV"}, "hole barrier": {"bar": "missed, with an error in a change of substrate of 0.80 eV, against a bar of 0.40 and 1.71 for predicting no change", "least_change_taken_as_resolved": "0.8 eV"}}, "failed": {"a barrier's change between two metals on one substrate": "an error of 0.44 eV, against a bar of 0.40 and 0.38 for predicting no change", "work of separation": "an error in a change of 1.04 J/m², against a bar of 0.45 and 0.54 for predicting no change"}}, "known_limit": "Against measurements of liquid metals on crystals with a gap, this method's works of separation did worse than predicting no change. They are those of ideal, clean faces, and can be many times the measured ones, above all on diamond, SiC and nitrides.", "warnings": ["Nothing tests how far the two crystals would react in time, or whether this interface could be grown. Other faces, endings or oxygen contents can give very different values."], "caution": "Some of these results are doubtful; see the notes after them.", "substrate": {"formula": "Cu3AsS4", "space_group": "Pmn2_1", "lattice_lengths_A": [7.335, 6.383, 6.107], "face": "(010)", "cells_in_the_ending": 1, "outer_planes_before_relaxing": "Cu₂S₂, CuAsS₂ at 1.1 Å", "on_the_relaxed_bare_face": "each element's outermost atom lies at a depth of 0.0 Å for S, 0.7 Å for Cu and 1.1 Å for As", "hse06_gap_eV": 0.97, "r2scan_rvv10_gap_without_spin_orbit_coupling_eV": 0.2, "spin_orbit_coupling_included": true, "bare_ionisation_energy_eV": 5.6, "bare_electron_affinity_eV": 4.63}, "film": {"formula": "W2C", "space_group": "Pbcn", "lattice_lengths_A": [4.705, 6.063, 5.194], "face": "(101)", "cells_in_the_ending": 1, "outer_planes_before_relaxing": "W, W₂ at 1.2 Å, WC₂ at 1.5 Å, W at 1.7 Å (the cut goes through a plane of W₂, and leaves it partly filled, with W)", "on_the_relaxed_bare_face": "each element's outermost atom lies at a depth of 0.0 Å for W and 0.7 Å for C", "note": "The lattice lengths are the unstrained crystal's, and the bare levels the strained film's.", "bare_work_function_eV": 4.26}, "fit": "1 cell of W₂C(101) on 1 of Cu₃AsS₄(010), with [010] along [001], in 44.8 Å² and 106 atoms; the film is strained by +4.7% and +0.7% in the plane and −1.7% along its normal", "values": {"electron_barrier_eV": 0.51, "hole_barrier_eV": 0.46, "work_of_separation_J_per_m2": 3.37, "shortest_distance_across_A": 2.06, "interface_dipole_eV": -0.88}, "standard_errors": {"electron_barrier_eV": 0.2, "hole_barrier_eV": 0.2, "interface_dipole_eV": 0.2}, "definitions": {"electron_barrier_eV": "The substrate's conduction edge less the Fermi level.", "hole_barrier_eV": "The Fermi level less the substrate's valence edge.", "work_of_separation_J_per_m2": "The energy to part the interface into two relaxed slabs, with the film still strained.", "shortest_distance_across_A": "The shortest distance between an atom of the substrate and one of the film.", "interface_dipole_eV": "How far joining raises the film's levels against the substrate's, from where a common vacuum level puts them.", "standard_errors": "Rough allowances for tied endings, a field in a slab, charge in r²SCAN's bands or a semimetal's gap on the k-mesh. They aren't statistical, and leave out the method's own error."}, "search": ["the learned potential PET-MAD, with D3's dispersion, relaxed 48 placings of 3 pairs of endings, and has a work of separation of 3.52 J/m² for this one", "Cu₃AsS₄ ends, before relaxing and in one cell of its face, in Cu₂S₂, CuAsS₂ at 1.1 Å", "W₂C ends, before relaxing and in one cell of its face, in W, W₂ at 1.2 Å, WC₂ at 1.5 Å, W at 1.7 Å (the cut goes through a plane of W₂, and leaves it partly filled, with W)"], "other_endings": ["in the same DFT with W₂C ending in W₂, WC₂ at 0.4 Å, W at 0.6 Å, W₂ at 1.8 Å, which ranks 0.70 J/m² behind: electron barrier 0.31 eV, hole barrier 0.66 eV, dipole −0.45 eV and work of separation 2.64 J/m², with a bare work function of 4.49 eV for W₂C and C–Cu nearest across (its joined cell's furthest atom, of S, moved 1.43 Å; less sure, for a rearranged joined cell and the start of a reaction or of mixing)", "in the same DFT with W₂C ending in WC₂, W₂ at 0.5 Å, W₂ at 1.7 Å, WC₂ at 2.1 Å (the cut goes through a plane of W₂C₂, and leaves it partly filled, with WC₂), which ranks 0.90 J/m² behind: electron barrier 0.46 eV, hole barrier 0.51 eV, dipole −0.54 eV and work of separation 2.50 J/m², with a bare work function of 4.55 eV for W₂C and C–Cu nearest across (its joined cell's furthest atom, of S, moved 2.12 Å; less sure, for charge in r²SCAN's own bands, a rearranged joined cell and the start of a reaction or of mixing)"], "bonding": "shortest distance across 2.06 Å (C–Cu, the film's atom first); contacts within 1.17 times their covalent radii and 0.7 Å of both atoms' shortest: C–Cu 2.2 per nm² at 2.06 Å, W–S 13.4 per nm² at 2.35–2.56 Å, W–Cu 8.9 per nm² at 2.60–2.78 Å", "structure": {"cell_A": [[6.107, 0.0, 0.0], [0.0, 7.335, 0.0], [0.0, 0.0, 50.4]], "symbols": "S S Cu Cu S As Cu S S Cu As S Cu Cu S S S S Cu Cu S As Cu S S Cu As S Cu Cu S S S S Cu Cu S As Cu S S Cu As S Cu Cu S S S S Cu Cu S As Cu S S Cu As S Cu Cu S S W C C W W W W C C W W W W C C W W W W C C W W W W C C W W W W C C W W W W C C W W W", "substrate_atoms": 64, "positions_from_the_learned_potential_A": [[0.67, 1.86, 6.99], [0.67, 5.47, 6.99], [2.73, 1.77, 7.7], [2.73, 5.55, 7.7], [3.82, 3.66, 7.96], [6.08, 3.66, 8.07], [0.08, 7.33, 8.2], [3.88, 7.33, 8.3], [0.75, 3.67, 10.19], [3.03, 3.67, 10.14], [3.04, 7.33, 10.38], [0.8, 7.33, 10.37], [6.06, 1.87, 11.31], [6.06, 5.47, 11.31], [3.81, 1.86, 11.37], [3.8, 5.47, 11.37], [0.75, 1.84, 13.44], [0.75, 5.5, 13.44], [3.01, 1.82, 13.5], [3.01, 5.51, 13.5], [3.87, 3.67, 14.48], [0.0, 3.67, 14.51], [6.1, 0.0, 14.58], [3.83, 0.0, 14.59], [0.78, 3.67, 16.6], [3.05, 3.67, 16.61], [3.06, 0.0, 16.68], [0.82, 0.0, 16.71], [6.06, 1.85, 17.69], [6.06, 5.49, 17.69], [3.81, 1.83, 17.75], [3.81, 5.51, 17.75], [0.75, 1.84, 19.82], [0.75, 5.5, 19.82], [3.01, 1.82, 19.88], [3.01, 5.51, 19.88], [3.87, 3.67, 20.86], [0.0, 3.67, 20.89], [6.1, 0.0, 20.97], [3.83, 0.0, 20.97], [0.78, 3.67, 22.98], [3.05, 3.67, 22.99], [3.06, 0.0, 23.06], [0.82, 0.0, 23.09], [6.06, 1.85, 24.07], [6.06, 5.49, 24.07], [3.81, 1.83, 24.13], [3.81, 5.51, 24.13], [0.74, 1.92, 26.23], [0.75, 5.42, 26.18], [3.05, 1.89, 26.27], [3.05, 5.43, 26.26], [3.92, 3.67, 27.35], [0.04, 3.7, 27.49], [0.02, 7.33, 27.19], [3.8, 7.33, 27.32], [5.24, 3.19, 30.78], [1.05, 3.78, 29.67], [2.0, 7.27, 28.67], [5.31, 7.2, 30.48], [3.86, 1.28, 31.64], [3.77, 4.64, 31.62], [2.21, 1.78, 29.97], [2.19, 5.59, 30.42], [2.16, 0.87, 43.18], [0.92, 2.49, 43.41], [2.32, 6.1, 43.24], [2.25, 4.06, 42.89], [5.55, 3.7, 42.7], [0.64, 6.09, 41.86], [3.78, 6.19, 41.72], [5.28, 0.3, 41.67], [3.78, 3.98, 41.54], [3.78, 1.76, 41.36], [0.68, 1.73, 41.31], [5.29, 4.19, 40.13], [2.23, 4.15, 40.08], [0.73, 5.68, 39.84], [2.26, 1.99, 39.86], [2.28, 7.16, 39.6], [5.32, 7.16, 39.51], [0.7, 2.11, 38.43], [3.76, 2.15, 38.37], [5.32, 3.63, 38.12], [3.76, 7.29, 38.12], [3.76, 5.1, 37.87], [0.7, 5.15, 37.82], [5.31, 0.09, 36.73], [2.27, 0.12, 36.64], [0.71, 1.61, 36.44], [2.28, 5.27, 36.41], [2.26, 3.09, 36.15], [5.3, 3.11, 36.08], [0.7, 5.4, 35.02], [3.74, 5.4, 34.88], [5.26, 6.89, 34.73], [3.79, 3.22, 34.63], [3.69, 1.05, 34.43], [0.67, 1.05, 34.44], [5.44, 3.46, 33.24], [2.09, 3.37, 33.39], [0.73, 4.95, 32.89], [2.25, 1.26, 32.92], [2.19, 6.42, 32.79], [5.44, 6.48, 32.72], [0.52, 1.43, 31.79]], "relaxed_positions_A": [[0.67, 1.86, 6.99], [0.67, 5.47, 6.99], [2.73, 1.77, 7.7], [2.73, 5.55, 7.7], [3.82, 3.66, 7.96], [6.08, 3.66, 8.07], [0.08, 7.33, 8.2], [3.88, 7.33, 8.3], [0.75, 3.67, 10.19], [3.03, 3.67, 10.14], [3.04, 7.33, 10.38], [0.8, 7.33, 10.37], [6.06, 1.87, 11.31], [6.06, 5.47, 11.31], [3.81, 1.86, 11.37], [3.8, 5.47, 11.37], [0.75, 1.84, 13.44], [0.75, 5.5, 13.44], [3.01, 1.82, 13.5], [3.01, 5.51, 13.5], [3.87, 3.67, 14.48], [0.0, 3.67, 14.51], [6.1, 0.0, 14.58], [3.83, 0.0, 14.59], [0.78, 3.67, 16.6], [3.05, 3.67, 16.61], [3.06, 0.0, 16.68], [0.82, 0.0, 16.71], [6.06, 1.85, 17.69], [6.06, 5.49, 17.69], [3.81, 1.83, 17.75], [3.81, 5.51, 17.75], [0.75, 1.84, 19.82], [0.75, 5.5, 19.82], [3.01, 1.82, 19.88], [3.01, 5.51, 19.88], [3.87, 3.67, 20.86], [0.0, 3.67, 20.89], [6.1, 0.0, 20.97], [3.83, 0.0, 20.97], [0.78, 3.67, 22.98], [3.05, 3.67, 22.99], [3.06, 0.0, 23.06], [0.82, 0.0, 23.09], [6.06, 1.85, 24.07], [6.06, 5.49, 24.07], [3.81, 1.83, 24.13], [3.81, 5.51, 24.13], [0.72, 1.91, 26.22], [0.73, 5.44, 26.18], [3.02, 1.88, 26.27], [3.02, 5.45, 26.26], [3.89, 3.67, 27.35], [-0.0, 3.7, 27.46], [-0.03, 7.35, 27.19], [3.78, 7.33, 27.33], [5.22, 3.12, 30.8], [1.03, 3.77, 29.64], [1.97, 7.25, 28.67], [5.33, 7.15, 30.47], [3.84, 1.16, 31.6], [3.82, 4.67, 31.64], [2.19, 1.77, 29.96], [2.2, 5.56, 30.41], [2.22, 0.85, 43.22], [0.98, 2.47, 43.45], [2.38, 6.08, 43.28], [2.31, 4.04, 42.93], [5.61, 3.69, 42.74], [0.7, 6.08, 41.9], [3.84, 6.17, 41.76], [5.34, 0.28, 41.71], [3.83, 3.97, 41.58], [3.84, 1.74, 41.4], [0.73, 1.71, 41.35], [5.35, 4.17, 40.17], [2.29, 4.13, 40.12], [0.79, 5.66, 39.88], [2.32, 1.97, 39.9], [2.34, 7.14, 39.64], [5.38, 7.14, 39.55], [0.76, 2.09, 38.47], [3.82, 2.13, 38.41], [5.38, 3.61, 38.16], [3.82, 7.27, 38.16], [3.81, 5.08, 37.91], [0.76, 5.13, 37.86], [5.37, 0.13, 36.76], [2.32, 0.11, 36.68], [0.77, 1.62, 36.47], [2.34, 5.28, 36.44], [2.29, 3.11, 36.16], [5.34, 3.09, 36.11], [0.75, 5.44, 35.04], [3.8, 5.4, 34.94], [5.32, 6.91, 34.77], [3.83, 3.23, 34.66], [3.76, 1.05, 34.4], [0.74, 1.06, 34.46], [5.46, 3.48, 33.27], [2.13, 3.4, 33.44], [0.75, 4.96, 32.91], [2.26, 1.29, 32.91], [2.23, 6.42, 32.82], [5.46, 6.53, 32.73], [0.5, 1.42, 31.79]], "largest_force_eV_per_A": 0.068}, "notes_on_the_results": {"warnings": ["The Fermi level has reached r²SCAN's own valence band, whose carriers hold it back, so the barriers are less sure. The edges are read just behind the relaxed atoms.", "The joined cell has rearranged, moving an atom of Cu in Cu₃AsS₄ by 2.7 Å, and another search could end elsewhere.", "The crystals have begun to react or mix, and the values include that. These atoms have lost at least half of their shortest bonds to their own crystal, and are bonded to the other: 1 S of Cu₃AsS₄ (from Cu to W)."]}, "run_times": ["structure search with the learned potential PET-MAD and D3 (106 atoms): 237 s on 16 vCPUs (Intel Xeon).", "r²SCAN+rVV10 potentials and edges of a bulk crystal in our DFT code (16 atoms): 9 s on 16 vCPUs (AMD EPYC).", "HSE06 band edges of a bulk crystal in our DFT code (16 atoms): 26 s on 16 vCPUs (Intel Xeon).", "r²SCAN+rVV10 relaxation of a slab in our DFT code, 7 runs (42 to 106 atoms): 54 to 591 s each on 16 vCPUs (Intel Xeon).", "r²SCAN+rVV10 single point of a slab in our DFT code, 7 runs (42 to 106 atoms): 24 to 356 s each on 16 vCPUs (Intel Xeon)."]}